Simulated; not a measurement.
{"formula": "Ni8Au", "space_group": "I4/mmm", "property": "orbital make-up of the electronic states", "method": {"name": "r²SCAN, with Löwdin's projections of the states", "program": "our DFT code", "known_error": "In our tests on 61 crystals, our DFT code and VASP agreed within 0.05 eV on a centre and 1 point on a share nine times in ten, but another choice of orbitals often changes a share by 10 to 60% of itself, and typically moves a centre by 0.1 eV, or by 0.3 for an early metal's d and 0.7 for a metal's p."}, "notes": ["Our DFT code projects the states on free atoms' orbitals, made orthogonal by Löwdin's method, and our own script averages over energy, so counts and shares are approximate.", "A shell's centre is the mean energy of the middle 80% of its filled states, over all its element's atoms, and its marks are the means around their 10% and 90% points. Its count includes its share of the bonds, so a formally empty shell has one too.", "Energies are from the Fermi level, and states are counted down to −12 eV. A shell may have gaps between its marks, so its centre is a mean and needn't be a level. Weight in a distant band can pull a mark far out, and the centre too.", "Densities of states are of both spins, and are converged to about 5%, except beside narrow peaks and in dips. Those at the Fermi level are averaged over about 0.1 eV, so beside a steep edge they take in its tail.", "The rest of the states lies in shells that aren't named, such as most elements' outer s, or in no orbital, as between the atoms. Most metals' empty p shells aren't projected on, so their neighbours' counts and shares take in part of that weight.", "These states are calculated without spin–orbit coupling, which would split Au 5d.", "The remaining notes are on the crystal's structure and ground state.", "r²SCAN can give a metal moments that are too large, or that the real one lacks, and can choose the wrong order."], "values": {"filled_shells": {"Ni 3d": {"electrons_per_atom": 8.8, "centre_eV": -2.26, "lower_mark_eV": -4.2, "upper_mark_eV": -0.8}, "Au 5d": {"electrons_per_atom": 9.6, "centre_eV": -5.56, "lower_mark_eV": -6.6, "upper_mark_eV": -2.4}}, "states_at_the_fermi_level_per_eV_per_atom": 1.28, "mean_states_per_eV_per_atom_in_ranges_from_the_fermi_level": {"−1.5 to 0 eV": 1.76, "−0.3 to 0 eV": 1.09, "0 to 0.3 eV": 1.49, "0 to 1.5 eV": 0.64}, "shares_at_the_fermi_level_percent": {"Ni 3d": 91, "Au 5d": 2, "the rest": 7}, "states_at_the_fermi_level_per_eV_per_atom_of_its_element": {"Ni 3d": 1.3, "Au 5d": 0.22}}, "structure": {"cell": {"a": 7.58, "c": 3.547}, "sites": [["Ni", "8h", 0.325, 0.325, 0], ["Ni", "8i", 0.3408, 0, 0], ["Au", "2a", 0, 0, 0]], "relaxed_in": "r²SCAN", "starting_structure": "a guess, made by putting other elements into a known structure and scaling its cell"}, "ground_state": {"method": "r²SCAN", "program": "our DFT code", "energy_above_hull_meV_per_atom": 59, "magnetic_order": "ferromagnetic"}, "notes_on_the_results": {"notes": ["Within 1.5 eV of the Fermi level the density of states, per eV and atom and averaged over about 0.1 eV, is highest (3.53) at −1.20 eV. It stays above half of that from −2.18 to −0.98 eV, which reaches beyond those 1.5 eV. Within 1.5 eV of the Fermi level it is lowest (0.28) at +1.30 eV."]}, "run_times": {"this_property": ["Our DFT code, r²SCAN single point with density of states (9 atoms, 11×11×11 k-mesh, 20×20×20 k-mesh for the density of states, spin-polarised): 80 s on 16 vCPUs (AMD EPYC)."]}}